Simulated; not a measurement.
{"formula": "Rb4P2O7", "space_group": "P6_3/mmc", "property": "orbital make-up of the electronic states", "method": {"name": "r²SCAN, with Löwdin's projections of the states", "program": "our DFT code", "known_error": "In our tests on 61 crystals, our DFT code and VASP agreed within 0.05 eV on a centre and 1 point on a share nine times in ten, but another choice of orbitals often changes a share by 10 to 60% of itself, and typically moves a centre by 0.1 eV, or by 0.3 for an early metal's d and 0.7 for a metal's p."}, "notes": ["Our DFT code projects the states on free atoms' orbitals, made orthogonal by Löwdin's method, and our own script averages over energy, so counts and shares are approximate.", "A shell's centre is the mean energy of the middle 80% of its filled states, over all its element's atoms, and its marks are the means around their 10% and 90% points. Its count includes its share of the bonds, so a formally empty shell has one too.", "What a shell has below the lowest energy that is counted, as in the 2s bands of N, O and F, is left out, so its count can be short.", "Energies are from the valence-band top, and states are counted down to −12 eV, or −17 for Rb 4p. A shell may have gaps between its marks, so its centre is a mean and needn't be a level. Weight in a distant band can pull a mark far out, and the centre too.", "The shares of the highest filled and the lowest empty state are means over any states that are degenerate with them. Those within 0.3 eV can differ, since a flatter band nearby can outweigh that state.", "These states are calculated without spin–orbit coupling, which would split Rb 4p.", "The remaining notes are on the crystal's structure and ground state.", "The gap in r²SCAN is typically 20 to 30% too narrow, by our tests."], "caution": "Some of these results are doubtful; see the notes after them.", "structure": {"cell": {"a": 6.154, "c": 15.254}, "sites": [["Rb", "2a", 0, 0, 0], ["Rb", "2b", 0, 0, 0.25], ["Rb", "4f", "1/3", "2/3", 0.5812], ["P", "4f", "1/3", "2/3", 0.1443], ["O", "2c", "1/3", "2/3", 0.25], ["O", "12k", 0.1963, 0.3926, 0.1162]], "relaxed_in": "r²SCAN", "starting_structure": "a guess, made by putting other elements into another crystal's structure, and relaxing or resizing it with learned potentials"}, "values": {"filled_shells": {"Rb 4p": {"electrons_per_atom": 6.0, "centre_eV": -9.2, "lower_mark_eV": -9.7, "upper_mark_eV": -8.5}, "P 3p": {"electrons_per_atom": 1.1, "centre_eV": -4.74, "lower_mark_eV": -9.7, "upper_mark_eV": -2.4}, "O 2p": {"electrons_per_atom": 5.1, "centre_eV": -2.28, "lower_mark_eV": -5.9, "upper_mark_eV": -0.2}}, "shares_within_0.3_eV_of_the_valence_band_top_percent": {"O 2p": 98, "the rest": 2}, "shares_within_0.3_eV_of_the_conduction_band_bottom_percent": {"O 2p": 1, "the rest": 99}, "shares_of_the_highest_filled_state_percent": {"O 2p": 99, "the rest": 1}, "shares_of_the_lowest_empty_state_percent": {"the rest": 100}}, "ground_state": {"method": "r²SCAN", "program": "our DFT code", "energy_above_hull_meV_per_atom": 0, "magnetic_order": "none"}, "notes_on_the_results": {"notes": ["The highest energy at which Rb 4p holds most of the states is −8.29 eV, and the next band begins 2.05 eV above that.", "The rest of the states lies in shells that aren't named, such as most elements' outer s, or in no orbital, as between the atoms. At the conduction-band bottom it is so large that the named shells are a poor description. Most metals' empty p shells aren't projected on, so their neighbours' counts and shares take in part of that weight.", "The remaining notes are on the crystal's structure and ground state.", "Learned potentials relaxed some other structures of this formula and put them higher, and DFT didn't calculate them, so one may still be lower."]}, "run_times": {"this_property": ["Our DFT code, r²SCAN single point with density of states (26 atoms, 75 k-points, 484-point k-mesh for the density of states): 41 s on 16 vCPUs (Intel Xeon)."]}}